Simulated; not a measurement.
{"formula": "RaTc2P2", "space_group": "I4/mmm", "property": "Bader charges", "method": {"name": "r²SCAN, with Bader's analysis of the density", "program": "our DFT code", "known_error": "In our tests on over 100 crystals, our DFT code's and VASP's mean charges of an element differed by 0.01 e in the median, and by about 0.3 e at most, in perchlorates, where our DFT code's match a calculation with all the electrons."}, "notes": ["A Bader charge is not an oxidation state: in a salt it's usually smaller, and in an alloy it also counts how the atoms share the space.", "Our own script averages the atoms' charges, and gives any maximum of the density on a bond between two like atoms of a non-metal or metalloid to those atoms.", "Electrons between the atoms, as in an electride, count as an atom's unless the density has a maximum there.", "The values leave out spin–orbit coupling.", "The remaining notes are on the crystal's structure and ground state.", "Nearly all the compounds of Ra from which the hull is built are copies of like elements' compounds, so a missing competing phase is likelier than usual."], "caution": "The crystal's structure or ground state is in some doubt; see the notes after the results.", "values": {"mean_charges_e": {"Ra": 1.35, "Tc": 0.24, "P": -0.92}, "mean_basin_volumes_Å3": {"Ra": 29.2, "Tc": 17.0, "P": 21.3}}, "structure": {"cell": {"a": 4.054, "c": 12.887}, "sites": [["Ra", "2a", 0, 0, 0], ["Tc", "4d", 0, 0.5, 0.25], ["P", "4e", 0, 0, 0.3438]], "relaxed_in": "r²SCAN", "starting_structure": "a guess, made by putting other elements into another crystal's structure, with its cell estimated from like compounds, by learned potentials and a fit to DFT's volumes"}, "ground_state": {"method": "r²SCAN", "program": "our DFT code", "energy_above_hull_meV_per_atom": 24, "magnetic_order": "ferromagnetic", "kind_of_order_is_decided_in_this_method": false}, "notes_on_the_results": {"notes": ["The remaining notes are on the crystal's structure and ground state.", "The crystal lies 24 meV per atom above another structure of this formula, one built by analogy with a form of BaTc₂P₂, in space group Fddd.", "The magnetic order is undecided, since the lowest states are too close to rank with confidence. DFT often gives a metal weak moments that the real one lacks, so this one's may not be real."]}, "run_times": {"this_property": ["Our DFT code, r²SCAN single point with Bader charges (5 atoms, 800 k-points, spin-polarised): 61 s on 4 vCPUs (Intel Xeon)."]}}